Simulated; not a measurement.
{"formula": "Gd8Sn3O8", "space_group": "C2/m", "property": "Bader charges", "method": {"name": "r²SCAN, with Bader's analysis of the density", "program": "our DFT code", "known_error": "In our tests on over 100 crystals, our DFT code's and VASP's mean charges of an element differed by 0.01 e in the median, and by about 0.3 e at most, in perchlorates, where our DFT code's match a calculation with all the electrons."}, "notes": ["Sites are numbered by element in the order of the structure's list, and are given only where an element's atoms differ by 0.05 e or more.", "A Bader charge is not an oxidation state: in a salt it's usually smaller, and in an alloy it also counts how the atoms share the space.", "Our own script averages the atoms' charges, and gives any maximum of the density on a bond between two like atoms of a non-metal or metalloid to those atoms.", "Electrons between the atoms, as in an electride, count as an atom's unless the density has a maximum there.", "The values leave out spin–orbit coupling.", "The remaining notes are on the crystal's structure and ground state.", "Without a U, r²SCAN can turn an insulating oxide or halide with moments into a metal.", "r²SCAN can choose the wrong magnetic order in a metal."], "caution": "The crystal's structure or ground state is in some doubt; see the notes after the results.", "values": {"mean_charges_e": {"Gd": 1.94, "Sn": -1.43, "O": -1.4}, "charges_of_unlike_sites_e": {"Gd1": 1.98, "Gd2": 1.94, "Gd3": 1.93, "Gd4": 1.92, "Sn1": -1.12, "Sn2": -1.59, "O1": -1.38, "O2": -1.44, "O3": -1.36, "O4": -1.42}, "mean_basin_volumes_Å3": {"Gd": 16.8, "Sn": 40.9, "O": 14.7}}, "structure": {"cell": {"a": 14.07, "b": 3.809, "c": 15, "beta": 111.19}, "sites": [["Gd", "4i", 0.1214, 0, 0.6476], ["Gd", "4i", 0.2814, 0, 0.9137], ["Gd", "4i", 0.3556, 0, 0.5762], ["Gd", "4i", 0.4484, 0, 0.1781], ["Sn", "2a", 0, 0, 0], ["Sn", "4i", 0.162, 0, 0.2499], ["O", "4i", 0.1212, 0, 0.794], ["O", "4i", 0.1684, 0, 0.5119], ["O", "4i", 0.2946, 0, 0.0676], ["O", "4i", 0.471, 0, 0.3673]], "relaxed_in": "r²SCAN", "starting_structure": "a guess, made by putting other elements into another crystal's structure, and relaxing or resizing it with learned potentials"}, "ground_state": {"method": "r²SCAN", "program": "our DFT code", "energy_above_hull_meV_per_atom": 0, "magnetic_order": "antiferromagnetic", "kind_of_order_is_decided_in_this_method": false}, "notes_on_the_results": {"notes": ["The remaining notes are on the crystal's structure and ground state.", "The magnetic order is undecided, since the lowest states are too close to rank with confidence."]}, "run_times": {"this_property": ["Our DFT code, r²SCAN single point with Bader charges (19 atoms, 324 k-points, spin-polarised): 4.4 min on 16 vCPUs (AMD EPYC)."]}}